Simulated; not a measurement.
{"reaction": "Rh(CH2CHCHCH2)Cp + AlH3 → RhH(CH2CHCHCH2) + AlH2Cp", "what": "Exchange of ligands in the gas: Cp on Rh changes places with H on the Al of AlH3.", "abbreviations": {"Cp": "cyclopentadienyl, C5H5", "CH2CHCHCH2": "butadiene"}, "about": "One reaction of two uncharged molecules in the gas. The first is a precursor for atomic layer or chemical vapour deposition, a fragment of one or the product of its earlier exchanges, and the other a co-reactant, etchant, by-product or radical that it may meet. Such reactions run where doses overlap, and are only analogues of those on a surface. The reaction was listed by rule, so the same pair may react faster in another way, and its molecules may never have been made. Each is taken as a monomer, though some, such as BH3 and many of Al's, dimerise. Formulas show which atoms are joined, and no multiple bonds.", "method": {"program": "PySCF 2.15.1, in Gaussian basis sets with density fitting. Elements beyond Kr have scalar-relativistic core potentials, and lighter ones no relativity.", "search": "The learned potential OrbMol-v2 searched each molecule's shapes, conformers and spins. It sought the path from random guesses with the bonds half made, and by drawing the free molecules together, and followed each saddle down on both sides. Isomers of one complex are taken to interconvert freely.", "structures": "The lowest few forms of each molecule and the lowest path's saddles were relaxed in ωB97X-D3(BJ), in def2-TZVP with def2-SVP on C and H. So were that path's intermediates, and the reactants' complex and the deepest one where the potential binds them by over 34 kJ/mol, in one whole spin. That functional also gave the harmonic vibrations (by finite differences), the dipoles, the Mayer bond orders and the Hirshfeld charges, whose free atoms are spherical, spin-restricted Hartree–Fock ones.", "energies": "Single points on those structures in def2-TZVPD, with no counterpoise correction. ωB97M-V is the main method, and each molecule has the spin that is lowest in it. Open shells are unrestricted, and so is a singlet saddle, pair's complex or molecule with a partly filled d shell, where ωB97X-D3(BJ) finds that lower. Those states were tested for stability only in that functional, from which the others start. The d⁰ molecules of Cr, Ru and Os were tested too, unless a doubt says otherwise, but are taken as open shells only where all four functionals prefer that by 8 kJ/mol or more, since exact exchange favours it. Other singlet molecules are restricted and untested. r²SCAN has no exact exchange, and usually puts barriers too low. Spin–orbit coupling is left out, but for the levels of free O, OH and halogen atoms, which are from separate first-order PBE0 runs in our DFT code.", "CCSD(T)": "On restricted Hartree–Fock orbitals with a frozen core, in def2-TZVPP, plus MP2's change on going to def2-QZVPP. It isn't extrapolated to a complete basis. Transition metals' outer s and p shells, and the d shells of Ga to Br and In to I, are correlated in these valence bases with no counterpoise correction, which overbinds their saddles and complexes (by up to 26 kJ/mol, or 39%, in a few tests in MP2).", "thermal_terms": "Ideal gases at 1 bar, of rigid rotors with unscaled harmonic vibrations, each in one conformer. The entropy of modes under about 100 cm⁻¹ is damped by Grimme's formula. All the methods share these terms.", "rates": "Transition-state theory from the free reactants over each saddle, with Eckart's tunnelling. That is in series with their meeting, as hard spheres 5 Å across, and with the products' parting, by detailed balance with such a meeting (or for a single product, with its falling apart at kT/h). They're forward rates, in the limit of high pressure, with any complex in a steady state. An error of 10 kJ/mol changes one eightfold at 300 °C. The shared entropies' error can be tenfold too, and isn't in the spread."}, "known_errors": ["Against measurements on small molecules, ωB97M-V missed three of our five marks. Its reaction enthalpies are off by 7 kJ/mol on average (8%) in 27 cases with no transition metal, which passed, and by 20 (24%) in 14 with one, which missed. Its 16 rates of abstraction are off threefold on average, which passed. Its 12 other rates are off twentyfold, and their changes between like cases by 106%, which missed. The worst are its only two of transition metals: Ti(NMe2)4 with NH3 is ten million times too slow, for no known reason, and Fe(CO)4 with H2, which changes spin, 20,000 times too fast. Its 20 activation energies are off by 7 kJ/mol (42%), which missed. In that order CCSD(T), which lacks that Ti case, is off by 6%, 16%, elevenfold, eightfold and 21%. Four more cases have no calculated rate. Nearly all the rates are of silanes and germanes, and none is of Mo, W, Ru, Rh or Ir, nor of an exchange between centres, a silylation, an addition to an oxo or a transfer of O.", "In 47 random cases with a rate, most of them small, a separate search from other random starts gave one over ten times higher in 1 (2%), by 300,000 times, and over ten times lower in 2.", "DFT refines only the potential's lowest saddle for a stage, unless that fails. "], "molecules": {"Rh(CH2CHCHCH2)Cp": {"spin": "singlet", "reacting_bonds": ["Rh–C 2.20 Å, order 0.41; summed over that group's 5 donor atoms, 1.89"], "charges_e": ["Rh +0.34"], "dipole_D": 0.78, "symmetry_number": 1}, "AlH3": {"spin": "singlet", "reacting_bonds": ["Al–H 1.59 Å, order 0.95"], "charges_e": ["Al +0.49"], "dipole_D": 0.0, "symmetry_number": 6}, "RhH(CH2CHCHCH2)": {"spin": "singlet", "reacting_bonds": ["Rh–H 1.59 Å, order 0.90"], "charges_e": ["Rh +0.24"], "dipole_D": 2.04, "symmetry_number": 1}, "AlH2Cp": {"spin": "singlet", "reacting_bonds": ["Al–C 2.23 Å, order 0.35; summed over that group's 5 donor atoms, 1.88"], "charges_e": ["Al +0.40"], "dipole_D": 1.88, "symmetry_number": 1}}, "reaction_enthalpy_at_298_K_kJ_mol": {"ωB97M-V": 150.5, "PW6B95-D3(BJ)": 147.4, "PBE0-D3(BJ)": 150.6, "r²SCAN-D4": 154.7, "CCSD(T)": 185.9, "range": "38.5 kJ/mol, 24% of their mean size", "signs": "agree"}, "of_which_zero_point_kJ_mol": 2.2, "reaction_entropy_at_298_K_J_mol_K": 50.3, "ωB97M-V_reaction_free_energy_at_1_bar_kJ_mol": {"100 °C": 131.7, "200 °C": 126.5, "300 °C": 121.4, "400 °C": 116.3}, "paths": [{"whole_spin": "singlet", "tries": 92, "path": "The lowest found. A lower one may exist.", "stages": [{"saddle_between": "the reactants' complex and an intermediate with both the old and the new bonds, by descents on the potential, whose saddle is like this one", "imaginary_mode_cm-1": "221i", "enthalpy_over_the_free_reactants_at_298_K_kJ_mol": {"ωB97M-V": 17.6, "PW6B95-D3(BJ)": 10.3, "PBE0-D3(BJ)": 8.1, "r²SCAN-D4": 4.4, "range": "13.2 kJ/mol, 131% of their mean size", "signs": "agree"}, "of_which_zero_point_kJ_mol": 5.9, "entropy_at_298_K_J_mol_K": -154.3, "parting": ["Rh–C 2.17 Å, order 0.39; summed over that group's 5 donor atoms, 1.36", "Al–H 1.61 Å, order 0.79"], "forming": ["Rh–H 2.26 Å, order 0.15", "Al–C 2.27 Å, order 0.38; summed over that group's 5 donor atoms, 0.48"], "other_bonds_between_the_two": ["Rh–Al 2.98 Å, order 0.18"], "charge_on_the_first_reactants_atoms_e": 0.28, "structure_Å": "Rh 0.00 0.00 0.00; C -1.54 1.13 -0.85; H -2.48 1.20 -0.30; H -1.65 0.84 -1.90; C -0.48 2.00 -0.45; H -0.59 2.75 0.34; C 0.82 1.70 -0.96; H 1.70 2.19 -0.54; C 0.96 0.55 -1.80; H 0.25 0.35 -2.61; H 1.97 0.18 -1.97; C -0.91 -1.97 -0.01; H -1.53 -2.14 -0.89; C 0.46 -2.27 0.13; H 1.10 -2.73 -0.62; C 0.83 -2.09 1.54; H 1.66 -2.62 2.02; C -0.29 -1.56 2.20; H -0.34 -1.28 3.25; C -1.34 -1.39 1.24; H -2.35 -1.05 1.47; Al 2.26 -0.37 1.90; H 1.40 0.93 1.51; H 2.42 -0.56 3.48; H 3.48 -0.75 0.95"}, {"no_saddle_in_DFT": "On the potential the free products can fall together into an intermediate with both the old and the new bonds with no barrier. ωB97X-D3(BJ) single points at 20 places on that approach, from +6 to -257 kJ/mol over those molecules in their lowest spins, rise by 6 kJ/mol, so there may be a barrier of up to about that, but a search from their top found no saddle of this reaction."}], "lowest_complexes_found": [{"what": "the reactants' complex", "enthalpy_over_the_free_reactants_at_298_K_kJ_mol": {"ωB97M-V": -95.2, "PW6B95-D3(BJ)": -95.3, "PBE0-D3(BJ)": -108.0, "r²SCAN-D4": -112.6, "range": "17.4 kJ/mol, 17% of their mean size", "signs": "agree"}, "entropy_at_298_K_J_mol_K": -156.8, "parting": ["Rh–C 2.17 Å, order 0.46; summed over that group's 5 donor atoms, 2.01", "Al–H 1.89 Å, order 0.29"], "forming": ["Rh–H 1.59 Å, order 0.64", "Al–C 3.42 Å, order 0.05"], "other_bonds_between_the_two": ["Rh–Al 2.70 Å, order 0.33", "C–Al 1.98 Å, order 0.90"], "charge_on_the_first_reactants_atoms_e": 0.18}, {"what": "an intermediate with both the old and the new bonds", "enthalpy_over_the_free_reactants_at_298_K_kJ_mol": {"ωB97M-V": -77.6, "PW6B95-D3(BJ)": -77.1, "PBE0-D3(BJ)": -89.1, "r²SCAN-D4": -94.6, "range": "17.5 kJ/mol, 21% of their mean size", "signs": "agree"}, "entropy_at_298_K_J_mol_K": -155.4, "parting": ["Rh–C 2.49 Å, order 0.26; summed over that group's 5 donor atoms, 0.50", "Al–H 1.79 Å, order 0.51"], "forming": ["Rh–H 1.71 Å, order 0.43", "Al–C 2.04 Å, order 0.72; summed over that group's 5 donor atoms, 1.01"], "other_bonds_between_the_two": ["Rh–Al 2.38 Å, order 0.53", "Rh–H 1.73 Å, order 0.40"], "charge_on_the_first_reactants_atoms_e": 0.03}]}], "rates": {"°C": [100, 200, 300, 400], "log10_rate_constant_cm3_per_molecule_and_s": {"ωB97M-V": [-28.0, -23.5, -20.5, -18.4], "PW6B95-D3(BJ)": [-27.5, -23.1, -20.2, -18.2], "PBE0-D3(BJ)": [-28.0, -23.5, -20.5, -18.4], "r²SCAN-D4": [-28.6, -23.9, -20.9, -18.8], "range": [1.1, 0.8, 0.7, 0.6]}, "ωB97M-V_log10_chance_per_collision": [-18.6, -14.1, -11.2, -9.2], "ωB97M-V_limited_at_300_°C_by": "the products' parting, so this is only a ceiling, and the need to line up can make the real rate far lower", "ωB97M-V_tunnelling_factor_at_the_highest_saddle": [1.0, 1.0, 1.0, 1.0]}, "doubts": ["Some of these results are doubtful; see the notes after them."], "notes_on_the_results": {"doubts": ["A stage of the singlet path has no saddle in DFT, and its rate takes that stage to be no bottleneck."]}, "run_times": ["search over shapes, conformers and spins, with the learned potential OrbMol-v2, 4 runs (4 to 21 atoms): 13 to 123 s each on 4 vCPUs (AMD EPYC, Intel Xeon).", "ωB97X-D3(BJ) relaxations and vibrations, and single points in four functionals, in PySCF, 2 runs (12 to 21 atoms): 825 to 1,569 s each on 8 vCPUs (AMD EPYC).", "ωB97X-D3(BJ) relaxations and vibrations, and single points in four functionals, in PySCF, 2 runs (4 to 13 atoms): 15 to 369 s each on 4 vCPUs (AMD EPYC, Intel Xeon).", "search for a reaction's path, with the learned potential OrbMol-v2 (25 atoms): 1,540 s on 16 vCPUs (AMD EPYC).", "ωB97X-D3(BJ) saddle search and vibrations, and single points in four functionals, in PySCF (25 atoms): 2,897 s on 8 vCPUs (AMD EPYC).", "ωB97X-D3(BJ) single points along a path, and a saddle search from its top, in PySCF (25 atoms): 8,938 s on 8 vCPUs (AMD EPYC).", "ωB97X-D3(BJ) relaxation of a complex, its vibrations, and single points in four functionals, in PySCF, 2 runs (25 atoms): 3,342 to 3,419 s each on 8 vCPUs (AMD EPYC).", "CCSD(T) in a triple-zeta basis, and MP2 in that and a quadruple-zeta one, in PySCF (21 atoms): 12,589 s on 32 vCPUs (AMD EPYC).", "CCSD(T) in a triple-zeta basis, and MP2 in that and a quadruple-zeta one, in PySCF (4 atoms): 7 s on 4 vCPUs (AMD EPYC).", "CCSD(T) in a triple-zeta basis, and MP2 in that and a quadruple-zeta one, in PySCF (12 atoms): 873 s on 16 vCPUs (AMD EPYC).", "CCSD(T) in a triple-zeta basis, and MP2 in that and a quadruple-zeta one, in PySCF (13 atoms): 626 s on 8 vCPUs (AMD EPYC)."]}